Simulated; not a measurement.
{"material": "Pnma YScO₃(110) on I4₁/amd SrCu₂O₂(100)", "family": "junctions of semiconductors and insulators", "design": {"substrate": "SrCu2O2", "film": "YScO3", "fit": 1}, "method": "One abrupt interface between two stoichiometric slabs in vacuum, at 0 K, with the film strained to the substrate. Indices are on the axes of each space group's standard setting. Each crystal was relaxed beforehand in r²SCAN+rVV10 in VASP. The learned potential PET-MAD ranked its faces and endings, and with D3 chose the arrangement, and but for magnetic metals and some other magnets set the film's thinning and inner displacements and each slab's far face, which DFT holds as they are. r²SCAN+rVV10 in our DFT code (PAW, 480 eV, dipole correction) relaxed up to 6 Å on each side of the interface, and the same atoms of each slab alone, for up to three pairs of endings. The values are those of the pair with the highest work of separation less the cost of its two cuts, which is the potential's less what the bare slabs gain in DFT. Band edges are those of the unstrained bulk crystals in HSE06, plus any spin–orbit shift from r²SCAN in VASP, lined up by the atoms' potentials in each slab's middle, and followed to the interface along any field there.", "check_against_measurements": {"summary": "The valence offsets were compared with published measurements on 103 pairs, whatever face was measured, and the conduction offsets on 40, many of them derived from measured gaps. They were 0.91 and 0.93 eV off (root mean square). Half of the valence offsets were within 0.38 eV, but 19 missed by over 1 eV, and the worst by 3.9 eV. Sorted afterwards, those with a face that is said to be made neutral by a partly filled plane, or with a warning of a field, did no better than predicting no change, and those with a gap of over 6 eV were about 1.2 eV off. The work and the dipole are unchecked. About a fifth of the library was added after this comparison: most of its magnets, ordered alloys and semimetals, every crystal of over 24 atoms, and those with Pr, Nd or a noble gas.", "properties": {"valence offset": {"bar": "missed, with a mean error in a change of 0.92 eV, against a bar of 0.35 and 1.76 for predicting no change", "least_change_taken_as_resolved": "0.95 eV"}, "conduction offset": {"bar": "missed, with a mean error in a change of 0.70 eV, against a bar of 0.35 and 1.42 for predicting no change", "least_change_taken_as_resolved": "0.95 eV"}}}, "known_limit": "Our DFT code often warns that a k-mesh, which is shifted off Γ, lacks the crystal's symmetry. For 107 bulk crystals with that warning, the HSE06 gaps were within 0.1 eV of VASP's. Its effect on the slabs is untested.", "warnings": ["Nothing tests how far the two crystals would react in time, or whether this interface could be grown. Other faces, endings or oxygen contents can give very different values."], "caution": "Some of these results are doubtful; see the notes after them.", "substrate": {"formula": "SrCu2O2", "space_group": "I4_1/amd", "lattice_lengths_A": [5.418, 5.418, 9.833], "face": "(100)", "cells_in_the_ending": 1, "outer_planes_before_relaxing": "Cu, Sr₂Cu₂O₄ at 1.4 Å, Cu₂ at 2.7 Å (the cut goes through a plane of Cu₂, and leaves it partly filled, with Cu)", "on_the_relaxed_bare_face": "each element's outermost atom lies at a depth of 0.0 Å for Cu, 0.4 Å for O and 0.5 Å for Sr", "hse06_gap_eV": 3.09, "r2scan_rvv10_gap_without_spin_orbit_coupling_eV": 2.03, "spin_orbit_coupling_included": true, "bare_ionisation_energy_eV": 4.73, "bare_electron_affinity_eV": 1.64}, "film": {"formula": "YScO3", "space_group": "Pnma", "lattice_lengths_A": [5.715, 7.888, 5.417], "face": "(110)", "cells_in_the_ending": 1, "outer_planes_before_relaxing": "Y, O₂ at 0.5 Å, O at 0.9 Å, Sc₂ at 1.5 Å (the cut goes through a plane of YO₃, and leaves it partly filled, with O₂)", "on_the_relaxed_bare_face": "each element's outermost atom lies at a depth of 0.0 Å for Y, 0.1 Å for O and 1.2 Å for Sc", "note": "The lattice lengths are the unstrained crystal's, and the bare levels the strained film's.", "hse06_gap_eV": 6.3, "r2scan_rvv10_gap_without_spin_orbit_coupling_eV": 5.03, "spin_orbit_coupling_included": true, "bare_ionisation_energy_eV": 5.89, "bare_electron_affinity_eV": -0.41}, "fit": "1 cell of YScO₃(110) on 1 of SrCu₂O₂(100), with [001] along [010], in 53.3 Å² and 150 atoms; the film is strained by +0.9% and +0.0% in the plane and −0.2% along its normal", "values": {"valence_offset_eV": -1.76, "conduction_offset_eV": 1.45, "work_of_separation_J_per_m2": 1.57, "shortest_distance_across_A": 1.88, "interface_dipole_eV": -0.6, "alignment": "straddling (type I), with the lower conduction edge in SrCu₂O₂ and the higher valence edge in SrCu₂O₂"}, "standard_errors": {"work_of_separation_J_per_m2": 0.04, "valence_offset_eV": 0.02, "conduction_offset_eV": 0.02, "interface_dipole_eV": 0.87, "shortest_distance_across_A": 0.01}, "definitions": {"valence_offset_eV": "The film's valence edge less the substrate's.", "conduction_offset_eV": "The film's conduction edge less the substrate's.", "work_of_separation_J_per_m2": "The energy to part the interface into two relaxed slabs, with the film still strained.", "shortest_distance_across_A": "The shortest distance between an atom of the substrate and one of the film.", "interface_dipole_eV": "How far joining raises the film's levels against the substrate's, from where a common vacuum level puts them.", "standard_errors": "Rough allowances for tied endings, a field in a slab, charge in r²SCAN's bands or a semimetal's gap on the k-mesh. They aren't statistical, and leave out the method's own error."}, "search": ["the learned potential PET-MAD, with D3's dispersion, relaxed 32 placings of 2 pairs of endings, and has a work of separation of 1.66 J/m² for this one", "SrCu₂O₂ ends, before relaxing and in one cell of its face, in Cu, Sr₂Cu₂O₄ at 1.4 Å, Cu₂ at 2.7 Å (the cut goes through a plane of Cu₂, and leaves it partly filled, with Cu)", "YScO₃ ends, before relaxing and in one cell of its face, in Y, O₂ at 0.5 Å, O at 0.9 Å, Sc₂ at 1.5 Å (the cut goes through a plane of YO₃, and leaves it partly filled, with O₂)"], "other_endings": ["in the same DFT with YScO₃ ending in O₂, YO at 0.7 Å, Sc₂ at 1.4 Å, YO at 2.1 Å (the cut goes through a plane of YO₃, and leaves it partly filled, with O₂), which ranks 0.02 J/m² behind: valence offset −1.72 eV, conduction offset +1.49 eV, dipole +1.14 eV and work of separation 1.65 J/m², with a bare ionisation energy of 7.59 eV for YScO₃ and O–Cu nearest across (its joined cell's furthest atom, of O, moved 1.12 Å)", "another pair of endings ties with the first, in this ranking or in the potential's alone, so its values could have come first"], "bonding": "shortest distance across 1.88 Å (O–Cu, the film's atom first); contacts within 1.17 times their covalent radii and 0.7 Å of both atoms' shortest: O–Cu 3.8 per nm² at 1.88–2.28 Å, Sc–O 1.9 per nm² at 2.11 Å, Y–O 1.9 per nm² at 2.18 Å, O–Sr 3.8 per nm² at 2.42–2.45 Å", "structure": {"cell_A": [[5.418, 0.0, 0.0], [0.0, 9.833, 0.0], [0.0, 0.0, 50.4]], "symbols": "Cu Sr Sr Cu Cu O O O O Cu Cu Sr Sr Cu Cu O O O O Cu Cu Sr Sr Cu Cu O O O O Cu Cu Sr Sr Cu Cu O O O O Cu Cu Sr Sr Cu Cu O O O O Cu Cu Sr Sr Cu Cu O O O O Cu Cu Sr Sr Cu Cu O O O O Cu Y O O O Sc Sc O Y O O O O Y O Sc Sc O Y O O O O Y O Sc Sc O Y O O O O Y O Sc Sc O Y O O O O Y O Sc Sc O Y O O O O Y O Sc Sc O Y O O O O Y O Sc Sc O Y O O O O Y O Sc Sc O O O Y", "substrate_atoms": 70, "positions_from_the_learned_potential_A": [[5.42, 0.55, 6.7], [2.71, 2.34, 7.28], [0.0, 4.89, 7.25], [1.36, 8.48, 7.22], [4.05, 8.47, 7.22], [5.42, 2.39, 7.15], [2.7, 4.7, 7.29], [2.71, 9.7, 7.4], [5.42, 7.28, 7.4], [2.71, 5.97, 8.57], [0.0, 1.54, 8.86], [5.42, 7.35, 9.95], [2.71, 9.76, 9.97], [4.06, 3.64, 9.95], [1.36, 3.64, 9.95], [2.71, 7.28, 9.89], [5.42, 0.03, 10.0], [0.0, 4.89, 9.98], [2.71, 2.39, 9.95], [0.0, 1.19, 11.39], [2.71, 6.1, 11.29], [2.71, 2.46, 12.68], [5.42, 4.92, 12.68], [1.35, 8.6, 12.68], [4.06, 8.6, 12.68], [0.0, 2.47, 12.68], [2.71, 4.9, 12.68], [2.71, 0.01, 12.68], [5.42, 7.36, 12.68], [2.71, 6.15, 14.04], [0.0, 1.23, 14.04], [0.0, 7.37, 15.39], [2.71, 0.0, 15.39], [4.06, 3.69, 15.39], [1.35, 3.69, 15.39], [2.71, 7.39, 15.39], [5.42, 9.82, 15.39], [0.0, 4.93, 15.39], [2.71, 2.44, 15.39], [0.0, 1.23, 16.75], [2.71, 6.15, 16.75], [2.71, 2.46, 18.1], [0.0, 4.92, 18.1], [1.35, 8.6, 18.1], [4.06, 8.6, 18.1], [0.0, 2.47, 18.1], [2.71, 4.9, 18.1], [2.71, 0.01, 18.1], [5.42, 7.36, 18.1], [2.71, 6.12, 19.48], [5.42, 1.32, 19.53], [0.01, 7.41, 20.75], [2.71, 9.79, 20.77], [4.07, 3.61, 20.83], [1.35, 3.62, 20.82], [2.72, 7.32, 20.85], [5.41, 0.05, 20.86], [0.01, 4.87, 20.73], [2.71, 2.38, 20.85], [5.36, 1.1, 22.38], [2.77, 6.05, 22.18], [2.58, 2.27, 23.78], [0.03, 5.08, 23.34], [1.4, 8.67, 23.82], [4.17, 8.64, 23.82], [5.33, 2.33, 23.74], [2.9, 4.82, 23.53], [2.75, 9.68, 24.58], [0.12, 7.59, 23.11], [5.13, 1.53, 25.39], [0.1, 4.27, 43.7], [1.03, 2.29, 43.61], [3.44, 4.04, 43.52], [4.86, 6.39, 43.2], [3.05, 5.84, 42.53], [0.24, 0.87, 42.51], [1.26, 4.67, 41.95], [2.65, 2.78, 41.84], [2.22, 7.52, 41.75], [4.74, 9.22, 41.44], [1.82, 0.71, 41.38], [4.82, 2.28, 41.31], [0.16, 7.14, 41.23], [3.91, 5.14, 40.87], [0.17, 4.07, 40.23], [2.93, 8.99, 40.47], [1.8, 2.96, 39.74], [0.28, 0.9, 39.46], [0.85, 5.86, 39.42], [3.92, 7.54, 39.25], [1.27, 8.75, 39.13], [3.58, 0.59, 38.94], [2.98, 5.53, 38.87], [4.52, 3.51, 38.59], [2.87, 2.39, 38.04], [0.17, 7.31, 38.04], [1.2, 1.3, 37.47], [2.77, 9.13, 37.19], [2.17, 4.2, 37.16], [4.56, 5.84, 36.94], [1.85, 7.09, 36.84], [4.88, 8.73, 36.63], [0.06, 3.8, 36.59], [3.9, 1.8, 36.31], [0.17, 0.7, 35.74], [2.87, 5.62, 35.74], [1.84, 9.44, 35.16], [0.27, 7.44, 34.88], [0.87, 2.51, 34.85], [3.9, 4.15, 34.63], [1.19, 5.39, 34.53], [3.58, 7.04, 34.32], [2.98, 2.11, 34.28], [4.55, 0.11, 34.0], [2.87, 8.84, 33.43], [0.17, 3.93, 33.43], [1.2, 7.75, 32.85], [2.77, 5.74, 32.57], [2.17, 0.82, 32.54], [4.56, 2.46, 32.32], [1.85, 3.7, 32.22], [4.88, 5.35, 32.01], [0.06, 0.42, 31.98], [3.9, 8.25, 31.69], [0.17, 7.15, 31.12], [2.87, 2.23, 31.12], [1.8, 6.01, 30.56], [0.29, 4.01, 30.34], [0.88, 8.94, 30.2], [3.99, 0.8, 30.02], [1.22, 2.01, 29.89], [3.6, 3.65, 29.75], [3.02, 8.64, 29.63], [4.48, 6.62, 29.43], [2.89, 5.47, 28.94], [0.25, 0.49, 28.72], [1.24, 4.34, 28.33], [2.86, 2.38, 27.98], [2.13, 7.17, 27.68], [4.53, 8.88, 27.78], [2.06, 0.29, 27.79], [4.91, 1.86, 27.23], [5.35, 6.84, 27.35], [4.01, 4.8, 27.3], [0.29, 3.74, 26.71], [2.99, 8.81, 26.48], [2.13, 3.1, 26.01], [0.6, 5.42, 25.64], [3.93, 7.27, 25.64], [2.75, 5.45, 25.62]], "relaxed_positions_A": [[5.42, 0.55, 6.7], [2.71, 2.34, 7.28], [0.0, 4.89, 7.25], [1.36, 8.48, 7.22], [4.05, 8.47, 7.22], [5.42, 2.39, 7.15], [2.7, 4.7, 7.29], [2.71, 9.7, 7.4], [5.42, 7.28, 7.4], [2.71, 5.97, 8.57], [0.0, 1.54, 8.86], [5.42, 7.35, 9.95], [2.71, 9.76, 9.97], [4.06, 3.64, 9.95], [1.36, 3.64, 9.95], [2.71, 7.28, 9.89], [5.42, 0.03, 10.0], [0.0, 4.89, 9.98], [2.71, 2.39, 9.95], [0.0, 1.19, 11.39], [2.71, 6.1, 11.29], [2.71, 2.46, 12.68], [5.42, 4.92, 12.68], [1.35, 8.6, 12.68], [4.06, 8.6, 12.68], [0.0, 2.47, 12.68], [2.71, 4.9, 12.68], [2.71, 0.01, 12.68], [5.42, 7.36, 12.68], [2.71, 6.15, 14.04], [0.0, 1.23, 14.04], [0.0, 7.37, 15.39], [2.71, 0.0, 15.39], [4.06, 3.69, 15.39], [1.35, 3.69, 15.39], [2.71, 7.39, 15.39], [5.42, 9.82, 15.39], [0.0, 4.93, 15.39], [2.71, 2.44, 15.39], [0.0, 1.23, 16.75], [2.71, 6.15, 16.75], [2.71, 2.46, 18.1], [0.0, 4.92, 18.1], [1.35, 8.6, 18.1], [4.06, 8.6, 18.1], [0.0, 2.47, 18.1], [2.71, 4.9, 18.1], [2.71, 0.01, 18.1], [5.42, 7.36, 18.1], [2.71, 6.11, 19.48], [5.42, 1.3, 19.52], [0.01, 7.4, 20.74], [2.72, 9.78, 20.78], [4.07, 3.6, 20.84], [1.35, 3.61, 20.83], [2.71, 7.32, 20.85], [5.44, 0.05, 20.85], [0.01, 4.86, 20.73], [2.7, 2.38, 20.9], [5.36, 1.12, 22.35], [2.78, 6.06, 22.18], [2.57, 2.28, 23.77], [0.04, 5.05, 23.32], [1.4, 8.65, 23.82], [4.16, 8.61, 23.82], [5.32, 2.34, 23.72], [2.9, 4.82, 23.54], [2.74, 9.67, 24.56], [0.12, 7.57, 23.11], [5.11, 1.61, 25.39], [0.08, 4.31, 43.72], [1.01, 2.33, 43.62], [3.43, 4.08, 43.54], [4.84, 6.43, 43.21], [3.03, 5.88, 42.54], [0.22, 0.91, 42.52], [1.25, 4.72, 41.96], [2.63, 2.82, 41.85], [2.21, 7.56, 41.76], [4.72, 9.26, 41.46], [1.81, 0.75, 41.4], [4.8, 2.32, 41.32], [0.15, 7.18, 41.24], [3.89, 5.18, 40.89], [0.15, 4.11, 40.25], [2.92, 9.03, 40.48], [1.78, 3.0, 39.76], [0.27, 0.94, 39.47], [0.84, 5.9, 39.43], [3.91, 7.58, 39.26], [1.25, 8.79, 39.14], [3.56, 0.63, 38.95], [2.96, 5.58, 38.88], [4.51, 3.55, 38.6], [2.86, 2.44, 38.06], [0.15, 7.35, 38.06], [1.18, 1.34, 37.48], [2.75, 9.17, 37.2], [2.16, 4.24, 37.17], [4.54, 5.88, 36.95], [1.83, 7.13, 36.86], [4.87, 8.77, 36.64], [0.05, 3.84, 36.61], [3.89, 1.84, 36.32], [0.15, 0.74, 35.75], [2.86, 5.66, 35.75], [1.83, 9.48, 35.17], [0.25, 7.48, 34.89], [0.85, 2.55, 34.86], [3.88, 4.19, 34.64], [1.18, 5.43, 34.54], [3.56, 7.08, 34.33], [2.96, 2.15, 34.3], [4.54, 0.15, 34.01], [2.86, 8.88, 33.44], [0.15, 3.97, 33.44], [1.18, 7.79, 32.87], [2.75, 5.78, 32.58], [2.16, 0.86, 32.55], [4.54, 2.5, 32.33], [1.83, 3.74, 32.24], [4.87, 5.39, 32.02], [0.05, 0.46, 31.99], [3.89, 8.29, 31.7], [0.15, 7.19, 31.13], [2.86, 2.28, 31.13], [1.78, 6.06, 30.58], [0.27, 4.05, 30.35], [0.87, 8.97, 30.22], [3.98, 0.85, 30.02], [1.2, 2.05, 29.9], [3.58, 3.7, 29.77], [3.0, 8.67, 29.63], [4.47, 6.65, 29.44], [2.87, 5.51, 28.94], [0.24, 0.51, 28.72], [1.23, 4.38, 28.34], [2.85, 2.41, 28.0], [2.12, 7.21, 27.71], [4.53, 8.9, 27.79], [2.06, 0.31, 27.82], [4.9, 1.89, 27.24], [5.34, 6.85, 27.36], [3.99, 4.82, 27.32], [0.29, 3.77, 26.72], [2.98, 8.83, 26.49], [2.12, 3.12, 26.03], [0.59, 5.44, 25.64], [3.92, 7.29, 25.66], [2.74, 5.46, 25.61]], "largest_force_eV_per_A": 0.048}, "notes_on_the_results": {"warnings": ["SrCu₂O₂'s bare levels, and so the dipole, are those of its partly filled plane, and may be far from a real surface's. So may the line-up, where the crystals hardly bond.", "YScO₃'s bare levels, and so the dipole, are those of its partly filled plane, and may be far from a real surface's. So may the line-up, where the crystals hardly bond."]}, "run_times": ["structure search with the learned potential PET-MAD and D3 (150 atoms): 378 s on 16 vCPUs (AMD EPYC).", "r²SCAN+rVV10 potentials and edges of a bulk crystal in our DFT code, 2 runs (10 to 20 atoms): 8 to 13 s each on 16 vCPUs (AMD EPYC, Intel Xeon).", "HSE06 band edges of a bulk crystal in our DFT code (10 atoms): 11 s on 16 vCPUs (AMD EPYC).", "HSE06 band edges of a bulk crystal in our DFT code (20 atoms): 14 s on 60 vCPUs (AMD EPYC).", "r²SCAN+rVV10 relaxation of a slab in our DFT code, 5 runs (70 to 150 atoms): 95 to 1,190 s each on 16 vCPUs (Intel Xeon).", "r²SCAN+rVV10 single point of a slab in our DFT code, 5 runs (70 to 150 atoms): 35 to 232 s each on 16 vCPUs (Intel Xeon)."]}